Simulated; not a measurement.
{"material": "P6₃/m Nb₃S₄(10-10) on F-43m BeS(110)", "family": "metals on semiconductors and insulators", "design": {"substrate": "BeS", "film": "Nb3S4", "fit": 1}, "method": "One abrupt interface between two stoichiometric slabs in vacuum, at 0 K, with the film strained to the substrate. Indices are on the axes of each space group's standard setting. Each crystal was relaxed beforehand in r²SCAN+rVV10 in VASP. The learned potential PET-MAD ranked its faces and endings, and with D3 chose the arrangement, and but for magnetic metals and some other magnets set the film's thinning and inner displacements and each slab's far face, which DFT holds as they are. r²SCAN+rVV10 in our DFT code (PAW, 480 eV, dipole correction) relaxed up to 6 Å on each side of the interface, and the same atoms of each slab alone, for up to three pairs of endings. The values are those of the pair with the highest work of separation less the cost of its two cuts, which is the potential's less what the bare slabs gain in DFT. Band edges are those of the unstrained bulk crystals in HSE06, plus any spin–orbit shift from r²SCAN in VASP, lined up by the atoms' potentials in each slab's middle, and followed to the interface along any field there.", "check_against_measurements": {"summary": "The barriers were compared with published measurements on 249 pairs, whatever face was measured and with a pair's two barriers related by its measured gap, and were 0.45 eV off for electrons and 0.53 for holes (root mean square), with the largest misses on wide gaps. Their differences between two substrates under one metal beat predicting none, though for electrons only narrowly without the gaps of over 5 eV, but those between two metals on one substrate didn't: they were 0.44 eV off against 0.38, though 70% of those measured at 0.2 eV or more had the right sign. The works were compared with those of 62 pairs, mostly from liquid drops on ceramics or glass and then raised by 28% (the median by which the solid metals' calculated surface energies exceed their liquids' measured surface tensions), and were 0.76 J/m² too high on average, most of all on nitrides, SiC and diamond, and their differences were worse than predicting none (1.04 against 0.54 J/m²). The dipole is unchecked. Where two metals' barriers were calculated to differ by 0.65 eV or more, the measured difference was typically a third of that, so a ranking of metals is the calculation's, and may not hold in real contacts. The 25 electron barriers that were calculated at 0.6 eV or less, with 1.5 eV or more for holes, were 0.5 eV too low on average. About a fifth of the library was added after this comparison: most of its magnets, ordered alloys and semimetals, every crystal of over 24 atoms, and those with Pr, Nd or a noble gas. Eleven electron barriers with those metals, seven of them Cr's, were then 0.77 eV off, or 0.43 without Cr on BN, which was 2.2 eV too low. Three more were stopped unfinished.", "properties": {"electron barrier": {"bar": "missed, with an error in a change of substrate of 0.63 eV, against a bar of 0.40 and 1.31 for predicting no change", "least_change_taken_as_resolved": "0.65 eV"}, "hole barrier": {"bar": "missed, with an error in a change of substrate of 0.80 eV, against a bar of 0.40 and 1.71 for predicting no change", "least_change_taken_as_resolved": "0.8 eV"}}, "failed": {"a barrier's change between two metals on one substrate": "an error of 0.44 eV, against a bar of 0.40 and 0.38 for predicting no change", "work of separation": "an error in a change of 1.04 J/m², against a bar of 0.45 and 0.54 for predicting no change"}}, "known_limit": "Against measurements of liquid metals on crystals with a gap, this method's works of separation did worse than predicting no change. They are those of ideal, clean faces, and can be many times the measured ones, above all on diamond, SiC and nitrides. Our DFT code often warns that a k-mesh, which is shifted off Γ, lacks the crystal's symmetry. For 107 bulk crystals with that warning, the HSE06 gaps were within 0.1 eV of VASP's. Its effect on the slabs is untested.", "warnings": ["Nothing tests how far the two crystals would react in time, or whether this interface could be grown. Other faces, endings or oxygen contents can give very different values."], "substrate": {"formula": "BeS", "space_group": "F-43m", "lattice_lengths_A": [4.865, 4.865, 4.865], "face": "(110)", "cells_in_the_ending": 1, "outer_planes_before_relaxing": "BeS, BeS at 1.7 Å", "on_the_relaxed_bare_face": "each element's outermost atom lies at a depth of 0.0 Å for S and 0.5 Å for Be", "hse06_gap_eV": 4.08, "r2scan_rvv10_gap_without_spin_orbit_coupling_eV": 3.53, "spin_orbit_coupling_included": false, "bare_ionisation_energy_eV": 7.18, "bare_electron_affinity_eV": 3.1}, "film": {"formula": "Nb3S4", "space_group": "P6_3/m", "lattice_lengths_A": [9.586, 9.586, 3.385], "face": "(10-10)", "cells_in_the_ending": 1, "outer_planes_before_relaxing": "Nb, S at 0.5 Å, S at 1.4 Å, Nb at 1.9 Å", "on_the_relaxed_bare_face": "each element's outermost atom lies at a depth of 0.0 Å for Nb and 0.2 Å for S", "note": "The lattice lengths are the unstrained crystal's, and the bare levels the strained film's.", "bare_work_function_eV": 3.69}, "fit": "1 cell of Nb₃S₄(10-10) on 2 of BeS(110), with [0001] along [1-10], in 33.5 Å² and 72 atoms; the film is strained by +1.6% and +1.5% in the plane and −1.1% along its normal", "values": {"electron_barrier_eV": 1.01, "hole_barrier_eV": 3.07, "work_of_separation_J_per_m2": 1.21, "shortest_distance_across_A": 2.1, "interface_dipole_eV": -0.42}, "standard_errors": {}, "definitions": {"electron_barrier_eV": "The substrate's conduction edge less the Fermi level.", "hole_barrier_eV": "The Fermi level less the substrate's valence edge.", "work_of_separation_J_per_m2": "The energy to part the interface into two relaxed slabs, with the film still strained.", "shortest_distance_across_A": "The shortest distance between an atom of the substrate and one of the film.", "interface_dipole_eV": "How far joining raises the film's levels against the substrate's, from where a common vacuum level puts them."}, "search": ["the learned potential PET-MAD, with D3's dispersion, relaxed 32 placings of 2 pairs of endings, and has a work of separation of 1.42 J/m² for this one", "BeS ends, before relaxing and in one cell of its face, in BeS, BeS at 1.7 Å", "Nb₃S₄ ends, before relaxing and in one cell of its face, in Nb, S at 0.5 Å, S at 1.4 Å, Nb at 1.9 Å"], "other_endings": ["in the same DFT with Nb₃S₄ ending in S, S₂ at 0.4 Å, Nb at 0.7 Å, Nb₂ at 1.8 Å, which ranks 0.83 J/m² behind: electron barrier 2.09 eV, hole barrier 1.98 eV, dipole −0.19 eV and work of separation 0.37 J/m², with a bare work function of 5.00 eV for Nb₃S₄ and S–Be nearest across (its joined cell's furthest atom, of Be, moved 0.46 Å)"], "bonding": "shortest distance across 2.10 Å (S–Be, the film's atom first); contacts within 1.17 times their covalent radii and 0.7 Å of both atoms' shortest: S–Be 3.0 per nm² at 2.10 Å, Nb–Be 3.0 per nm² at 2.61 Å, Nb–S 6.0 per nm² at 2.65 Å", "structure": {"cell_A": [[3.44, 0.0, 0.0], [0.0, 9.729, 0.0], [0.0, 0.0, 48.0]], "symbols": "Be S Be S Be S Be S Be S Be S Be S Be S Be S Be S Be S Be S Be S Be S Be S Be S Be S Be S Be S Be S Be S Be S S S S Nb Nb Nb Nb S S S Nb S S Nb S S S Nb Nb Nb Nb S S S Nb S S Nb", "substrate_atoms": 44, "positions_from_the_learned_potential_A": [[3.44, 9.39, 7.53], [1.72, 3.59, 7.04], [1.72, 2.43, 8.79], [0.0, 1.22, 8.85], [0.0, 9.73, 10.57], [1.72, 3.64, 10.54], [1.72, 2.43, 12.27], [0.0, 1.22, 12.27], [0.0, 0.0, 13.99], [1.72, 3.65, 13.99], [1.72, 2.43, 15.71], [0.0, 1.22, 15.71], [0.0, 0.0, 17.43], [1.72, 3.65, 17.43], [1.72, 2.43, 19.15], [0.0, 1.22, 19.15], [3.44, 0.02, 20.86], [1.72, 3.64, 20.88], [1.72, 2.49, 22.65], [3.44, 1.26, 22.6], [3.44, 0.07, 24.28], [1.72, 3.63, 24.42], [3.44, 4.53, 7.53], [1.72, 8.45, 7.04], [1.72, 7.3, 8.79], [0.0, 6.08, 8.85], [0.0, 4.86, 10.57], [1.72, 8.51, 10.54], [1.72, 7.3, 12.27], [0.0, 6.08, 12.27], [0.0, 4.86, 13.99], [1.72, 8.51, 13.99], [1.72, 7.3, 15.71], [0.0, 6.08, 15.71], [0.0, 4.86, 17.43], [1.72, 8.51, 17.43], [1.72, 7.3, 19.15], [0.0, 6.08, 19.15], [3.44, 4.84, 20.81], [1.72, 8.53, 20.85], [1.72, 7.26, 22.49], [3.44, 6.07, 22.56], [3.44, 4.53, 23.89], [1.72, 8.48, 24.18], [3.44, 5.48, 40.96], [1.72, 8.51, 40.66], [1.72, 2.3, 40.49], [0.0, 0.57, 40.06], [1.72, 4.82, 39.37], [0.0, 7.16, 39.19], [1.72, 1.62, 38.08], [0.0, 9.55, 37.79], [3.44, 3.58, 37.85], [1.72, 6.49, 37.56], [1.72, 4.35, 36.03], [1.72, 1.92, 35.54], [3.44, 5.47, 34.65], [3.44, 3.04, 34.16], [0.0, 0.82, 32.74], [1.72, 3.72, 32.34], [1.72, 7.46, 32.26], [3.44, 5.69, 32.05], [1.72, 0.14, 31.12], [0.0, 2.41, 30.84], [1.72, 6.58, 29.96], [3.44, 4.82, 29.72], [3.44, 8.56, 29.64], [1.72, 1.72, 29.22], [1.72, 9.26, 27.79], [1.72, 6.75, 27.35], [3.44, 0.63, 26.32], [3.44, 7.93, 26.08]], "relaxed_positions_A": [[3.44, 9.39, 7.53], [1.72, 3.59, 7.04], [1.72, 2.43, 8.79], [0.0, 1.22, 8.85], [0.0, 9.73, 10.57], [1.72, 3.64, 10.54], [1.72, 2.43, 12.27], [0.0, 1.22, 12.27], [0.0, 0.0, 13.99], [1.72, 3.65, 13.99], [1.72, 2.43, 15.71], [0.0, 1.22, 15.71], [0.0, 0.0, 17.43], [1.72, 3.65, 17.43], [1.72, 2.43, 19.15], [0.0, 1.22, 19.15], [3.44, 0.02, 20.88], [1.72, 3.64, 20.87], [1.72, 2.47, 22.66], [3.44, 1.25, 22.62], [3.44, 0.06, 24.33], [1.72, 3.63, 24.41], [3.44, 4.53, 7.53], [1.72, 8.45, 7.04], [1.72, 7.3, 8.79], [0.0, 6.08, 8.85], [0.0, 4.86, 10.57], [1.72, 8.51, 10.54], [1.72, 7.3, 12.27], [0.0, 6.08, 12.27], [0.0, 4.86, 13.99], [1.72, 8.51, 13.99], [1.72, 7.3, 15.71], [0.0, 6.08, 15.71], [0.0, 4.86, 17.43], [1.72, 8.51, 17.43], [1.72, 7.3, 19.15], [0.0, 6.08, 19.15], [3.44, 4.84, 20.83], [1.72, 8.52, 20.85], [1.72, 7.27, 22.53], [3.44, 6.07, 22.56], [3.44, 4.54, 23.91], [1.72, 8.48, 24.2], [3.44, 5.44, 41.02], [1.72, 8.46, 40.71], [1.72, 2.25, 40.55], [-0.0, 0.52, 40.12], [1.72, 4.77, 39.42], [-0.0, 7.12, 39.25], [1.72, 1.58, 38.14], [0.0, 9.51, 37.85], [3.44, 3.53, 37.91], [1.72, 6.45, 37.62], [1.72, 4.31, 36.09], [1.72, 1.87, 35.6], [3.44, 5.43, 34.71], [3.44, 3.0, 34.22], [0.0, 0.78, 32.8], [1.72, 3.67, 32.39], [1.72, 7.41, 32.32], [3.44, 5.64, 32.1], [1.72, 0.08, 31.18], [-0.0, 2.39, 30.91], [1.72, 6.56, 30.02], [3.44, 4.8, 29.76], [3.44, 8.53, 29.68], [1.72, 1.7, 29.29], [1.72, 9.24, 27.81], [1.72, 6.74, 27.4], [3.44, 0.63, 26.35], [3.44, 7.9, 26.13]], "largest_force_eV_per_A": 0.038}, "run_times": ["structure search with the learned potential PET-MAD and D3 (72 atoms): 110 s on 16 vCPUs (AMD EPYC).", "r²SCAN+rVV10 potentials and edges of a bulk crystal in our DFT code (2 atoms): 4 s on 16 vCPUs (AMD EPYC).", "HSE06 band edges of a bulk crystal in our DFT code (2 atoms): 6 s on 16 vCPUs (AMD EPYC).", "r²SCAN+rVV10 relaxation of a slab in our DFT code, 5 runs (28 to 72 atoms): 50 to 147 s each on 16 vCPUs (Intel Xeon).", "r²SCAN+rVV10 single point of a slab in our DFT code, 5 runs (28 to 72 atoms): 43 to 103 s each on 16 vCPUs (AMD EPYC, Intel Xeon)."]}